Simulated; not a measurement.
{"material": "I4/mmm ZrAl₃(001) on F-43m BN(100)", "family": "metals on semiconductors and insulators", "design": {"substrate": "BN F-43m", "film": "ZrAl3", "fit": 1}, "method": "One abrupt interface between two stoichiometric slabs in vacuum, at 0 K, with the film strained to the substrate. Indices are on the axes of each space group's standard setting. Each crystal was relaxed beforehand in r²SCAN+rVV10 in VASP. The learned potential PET-MAD ranked its faces and endings, and with D3 chose the arrangement, and but for magnetic metals and some other magnets set the film's thinning and inner displacements and each slab's far face, which DFT holds as they are. r²SCAN+rVV10 in our DFT code (PAW, 480 eV, dipole correction) relaxed up to 6 Å on each side of the interface, and the same atoms of each slab alone, for up to three pairs of endings. The values are those of the pair with the highest work of separation less the cost of its two cuts, which is the potential's less what the bare slabs gain in DFT. Band edges are those of the unstrained bulk crystals in HSE06, plus any spin–orbit shift from r²SCAN in VASP, lined up by the atoms' potentials in each slab's middle, and followed to the interface along any field there.", "check_against_measurements": {"summary": "The barriers were compared with published measurements on 249 pairs, whatever face was measured and with a pair's two barriers related by its measured gap, and were 0.45 eV off for electrons and 0.53 for holes (root mean square), with the largest misses on wide gaps. Their differences between two substrates under one metal beat predicting none, though for electrons only narrowly without the gaps of over 5 eV, but those between two metals on one substrate didn't: they were 0.44 eV off against 0.38, though 70% of those measured at 0.2 eV or more had the right sign. The works were compared with those of 62 pairs, mostly from liquid drops on ceramics or glass and then raised by 28% (the median by which the solid metals' calculated surface energies exceed their liquids' measured surface tensions), and were 0.76 J/m² too high on average, most of all on nitrides, SiC and diamond, and their differences were worse than predicting none (1.04 against 0.54 J/m²). The dipole is unchecked. Where two metals' barriers were calculated to differ by 0.65 eV or more, the measured difference was typically a third of that, so a ranking of metals is the calculation's, and may not hold in real contacts. The 25 electron barriers that were calculated at 0.6 eV or less, with 1.5 eV or more for holes, were 0.5 eV too low on average. About a fifth of the library was added after this comparison: most of its magnets, ordered alloys and semimetals, every crystal of over 24 atoms, and those with Pr, Nd or a noble gas. Eleven electron barriers with those metals, seven of them Cr's, were then 0.77 eV off, or 0.43 without Cr on BN, which was 2.2 eV too low. Three more were stopped unfinished.", "properties": {"electron barrier": {"bar": "missed, with an error in a change of substrate of 0.63 eV, against a bar of 0.40 and 1.31 for predicting no change", "least_change_taken_as_resolved": "0.65 eV"}, "hole barrier": {"bar": "missed, with an error in a change of substrate of 0.80 eV, against a bar of 0.40 and 1.71 for predicting no change", "least_change_taken_as_resolved": "0.8 eV"}}, "failed": {"a barrier's change between two metals on one substrate": "an error of 0.44 eV, against a bar of 0.40 and 0.38 for predicting no change", "work of separation": "an error in a change of 1.04 J/m², against a bar of 0.45 and 0.54 for predicting no change"}}, "known_limit": "Against measurements of liquid metals on crystals with a gap, this method's works of separation did worse than predicting no change. They are those of ideal, clean faces, and can be many times the measured ones, above all on diamond, SiC and nitrides. Our DFT code often warns that a k-mesh, which is shifted off Γ, lacks the crystal's symmetry. For 107 bulk crystals with that warning, the HSE06 gaps were within 0.1 eV of VASP's. Its effect on the slabs is untested.", "warnings": ["Nothing tests how far the two crystals would react in time, or whether this interface could be grown. Other faces, endings or oxygen contents can give very different values."], "caution": "Some of these results are doubtful; see the notes after them.", "substrate": {"formula": "BN", "space_group": "F-43m", "lattice_lengths_A": [3.611, 3.611, 3.611], "face": "(100)", "cells_in_the_ending": 2, "outer_planes_before_relaxing": "N, B₂ at 0.9 Å, N₂ at 1.8 Å, B₂ at 2.7 Å", "on_the_relaxed_bare_face": "each element's outermost atom lies at a depth of 0.0 Å for N and 0.9 Å for B", "hse06_gap_eV": 5.79, "r2scan_rvv10_gap_without_spin_orbit_coupling_eV": 4.96, "spin_orbit_coupling_included": false, "bare_ionisation_energy_eV": 10.16, "bare_electron_affinity_eV": 4.37}, "film": {"formula": "ZrAl3", "space_group": "I4/mmm", "lattice_lengths_A": [3.994, 3.994, 17.179], "face": "(001)", "cells_in_the_ending": 1, "outer_planes_before_relaxing": "ZrAl, Al₂ at 2.2 Å", "on_the_relaxed_bare_face": "each element's outermost atom lies at a depth of 0.0 Å for Al and 0.1 Å for Zr", "note": "The lattice lengths are the unstrained crystal's, and the bare levels the strained film's.", "bare_work_function_eV": 4.22}, "fit": "4 cells of ZrAl₃(001) on 10 of BN(100), with [100] along [02-1], in 65.2 Å² and 224 atoms; the film is strained by +1.1% and +1.1% in the plane and −0.5% along its normal", "values": {"electron_barrier_eV": 2.07, "hole_barrier_eV": 3.72, "work_of_separation_J_per_m2": 3.31, "shortest_distance_across_A": 1.89, "interface_dipole_eV": -2.22}, "standard_errors": {}, "definitions": {"electron_barrier_eV": "The substrate's conduction edge less the Fermi level.", "hole_barrier_eV": "The Fermi level less the substrate's valence edge.", "work_of_separation_J_per_m2": "The energy to part the interface into two relaxed slabs, with the film still strained.", "shortest_distance_across_A": "The shortest distance between an atom of the substrate and one of the film.", "interface_dipole_eV": "How far joining raises the film's levels against the substrate's, from where a common vacuum level puts them."}, "search": ["the learned potential PET-MAD, with D3's dispersion, relaxed 32 placings of 4 pairs of endings, and has a work of separation of 3.08 J/m² for this one", "BN(100) is made neutral by a partly filled outer plane, and ends, before relaxing and in 2 cells of its face, in N, B₂ at 0.9 Å, N₂ at 1.8 Å, B₂ at 2.7 Å", "ZrAl₃ ends, before relaxing and in one cell of its face, in ZrAl, Al₂ at 2.2 Å"], "other_endings": ["in the same DFT with ZrAl₃ ending in Al₂, ZrAl at 2.2 Å, which ranks 0.22 J/m² behind: electron barrier 2.51 eV, hole barrier 3.28 eV, dipole −2.60 eV and work of separation 3.11 J/m², with a bare work function of 4.28 eV for ZrAl₃ and Al–N nearest across (its joined cell's furthest atom, of Al, moved 0.69 Å; less sure, for states deep in a bare slab's gap)", "in the same DFT with BN ending in B, N₂ at 0.9 Å, B₂ at 1.8 Å, N₂ at 2.7 Å and ZrAl₃ ending in Al₂, ZrAl at 2.2 Å, which ranks 0.41 J/m² behind: electron barrier 3.63 eV, hole barrier 2.17 eV, dipole +0.13 eV and work of separation 2.90 J/m², with a bare ionisation energy of 6.32 eV for BN, a bare work function of 4.28 eV for ZrAl₃ and Al–N nearest across (its joined cell's furthest atom, of Al, moved 1.80 Å; less sure, for a rearranged joined cell)"], "bonding": "shortest distance across 1.89 Å (Al–N, the film's atom first); contacts within 1.17 times their covalent radii and 0.7 Å of both atoms' shortest: Al–N 6.1 per nm² at 1.89–1.93 Å, Zr–N 12.3 per nm² at 2.16–2.47 Å, Zr–B 12.3 per nm² at 2.54–2.87 Å", "structure": {"cell_A": [[-2.553, 7.659, 0.0], [-7.659, -2.553, 0.0], [0.0, 0.0, 44.8]], "symbols": "N B B N N B B N N B B N N B B N N B B N N B B N N B B N N B B N N B B N N B B N N B B N N B B N N B B N N B B N N B B N N B B N N B B N N B B N N B B N N B B N N B B N N B B N N B B N N B B N N B B N N B B N N B B N N B B N N B B N N B B N N B B N N B B N N B B N N B B N N B B N N B B N N B B N N B B N N B B N N B B N Al Al Al Zr Al Al Zr Al Al Al Al Zr Al Al Zr Al Al Al Al Zr Al Al Zr Al Al Al Al Zr Al Al Zr Al Al Al Al Zr Al Al Zr Al Al Al Al Zr Al Al Zr Al Al Al Al Zr Al Al Zr Al Al Al Al Zr Al Al Zr Al", "substrate_atoms": 160, "positions_from_the_learned_potential_A": [[-5.11, 3.83, 7.11], [-6.1, 3.83, 8.06], [-6.67, 1.28, 8.06], [-6.38, 2.55, 8.88], [-3.83, 2.55, 8.88], [-5.11, 0.02, 9.81], [-5.11, 2.53, 9.81], [-5.11, 3.83, 10.69], [-5.11, 1.28, 10.7], [-6.38, 3.83, 11.6], [-6.38, 1.28, 11.6], [-6.38, 2.55, 12.5], [-3.83, 2.55, 12.5], [-5.11, 0.0, 13.4], [-5.11, 2.55, 13.4], [-5.11, 3.83, 14.31], [-5.11, 1.28, 14.31], [-3.83, 1.28, 15.21], [-6.38, 1.28, 15.21], [-6.38, 2.55, 16.11], [-3.83, 2.55, 16.11], [-5.11, -0.0, 17.01], [-5.11, 2.55, 17.01], [-5.1, 3.83, 17.92], [-5.11, 1.28, 17.92], [-3.83, 1.28, 18.78], [-6.39, 1.27, 18.8], [-6.36, 2.53, 19.73], [-3.83, 2.55, 19.72], [-5.1, 0.06, 20.52], [-5.07, 2.36, 20.57], [-5.0, 1.16, 21.47], [-5.11, -1.27, 7.11], [-6.1, -1.28, 8.06], [-9.22, 3.83, 8.06], [-8.94, 5.11, 8.88], [-6.38, 5.11, 8.88], [-7.66, 2.57, 9.81], [-7.66, 5.09, 9.81], [-5.11, -1.28, 10.69], [-7.66, 3.83, 10.7], [-6.38, -1.28, 11.6], [-8.94, 3.83, 11.6], [-8.94, 5.11, 12.5], [-6.38, 5.11, 12.5], [-7.66, 2.55, 13.4], [-7.66, 5.11, 13.4], [-5.11, -1.28, 14.31], [-7.66, 3.83, 14.31], [-6.38, 3.83, 15.21], [-8.94, 3.83, 15.21], [-8.94, 5.11, 16.11], [-6.38, 5.11, 16.11], [-7.66, 2.55, 17.01], [-7.66, 5.11, 17.01], [-5.11, -1.28, 17.92], [-7.66, 3.83, 17.93], [-6.37, 3.82, 18.81], [-8.94, 3.83, 18.82], [-8.94, 5.09, 19.76], [-6.38, 5.1, 19.73], [-7.63, 2.65, 20.59], [-7.66, 4.99, 20.62], [-7.58, 3.78, 21.55], [-7.66, 1.28, 7.11], [-8.66, 1.28, 8.06], [-1.56, 1.28, 8.06], [-1.28, 2.55, 8.88], [-6.38, 0.0, 8.88], [-7.66, -2.53, 9.81], [-7.66, -0.02, 9.81], [-7.66, 1.28, 10.69], [-7.66, -1.28, 10.7], [-1.28, 3.83, 11.6], [-1.28, 1.28, 11.6], [-1.28, 2.55, 12.5], [-6.38, 0.0, 12.5], [-7.66, -2.55, 13.4], [-7.66, 0.0, 13.4], [-7.66, 1.28, 14.31], [-7.66, -1.28, 14.31], [-6.38, -1.28, 15.21], [-1.28, 1.28, 15.21], [-1.28, 2.55, 16.11], [-6.38, 0.0, 16.11], [-2.55, 7.66, 17.01], [-7.66, -0.0, 17.01], [-7.66, 1.28, 17.92], [-7.66, -1.28, 17.92], [-6.38, -1.29, 18.81], [-1.28, 1.29, 18.79], [-1.28, 2.56, 19.72], [-6.39, -0.02, 19.73], [-7.67, -2.46, 20.61], [-7.68, -0.12, 20.59], [-7.73, -1.29, 21.55], [-2.56, 6.39, 7.11], [-3.55, 6.38, 8.06], [-4.12, 3.83, 8.06], [-3.83, 5.11, 8.88], [-8.94, 2.55, 8.88], [-2.55, 2.57, 9.81], [-2.55, 5.09, 9.81], [-2.55, 6.38, 10.69], [-2.55, 3.83, 10.7], [-3.83, 6.38, 11.6], [-3.83, 3.83, 11.6], [-3.83, 5.11, 12.5], [-8.94, 2.55, 12.5], [-2.55, 2.55, 13.4], [-2.55, 5.11, 13.4], [-2.55, 6.38, 14.31], [-2.55, 3.83, 14.31], [-1.28, 3.83, 15.21], [-3.83, 3.83, 15.21], [-3.83, 5.11, 16.11], [-8.94, 2.55, 16.11], [-2.55, 2.55, 17.01], [-2.55, 5.11, 17.01], [-2.55, 6.38, 17.92], [-2.55, 3.83, 17.93], [-8.93, 1.28, 18.81], [-3.84, 3.84, 18.81], [-3.83, 5.14, 19.73], [-8.92, 2.56, 19.75], [-2.57, 2.69, 20.58], [-2.56, 5.05, 20.57], [-2.63, 3.9, 21.47], [-2.56, 1.28, 7.11], [-3.55, 1.28, 8.06], [-4.12, -1.28, 8.06], [-3.83, -0.0, 8.88], [-1.28, 0.0, 8.88], [-5.11, 5.13, 9.81], [-2.55, -0.02, 9.81], [-2.55, 1.28, 10.69], [-5.11, 6.38, 10.7], [-3.83, 1.28, 11.6], [-3.83, -1.28, 11.6], [-3.83, 0.0, 12.5], [-1.28, 0.0, 12.5], [-5.11, 5.11, 13.4], [-2.55, 0.0, 13.4], [-2.55, 1.28, 14.31], [-5.11, 6.38, 14.31], [-3.83, 6.38, 15.21], [-3.83, -1.28, 15.21], [-3.83, 0.0, 16.11], [-1.28, 0.0, 16.11], [-5.11, 5.11, 17.01], [-2.55, -0.0, 17.01], [-2.55, 1.28, 17.91], [-5.11, 6.38, 17.91], [-3.82, 6.39, 18.79], [-6.39, 6.37, 18.78], [-3.84, -0.01, 19.67], [-1.28, 0.02, 19.7], [-5.11, 5.27, 20.59], [-2.56, -0.11, 20.49], [-5.13, 6.5, 21.48], [-8.99, 5.09, 37.69], [-6.44, 3.82, 37.69], [-1.97, 3.18, 35.62], [-8.35, 3.18, 35.51], [-6.44, 3.82, 33.49], [-8.99, 5.09, 33.49], [-8.35, 3.18, 31.49], [-7.07, 5.73, 31.37], [-6.43, 3.82, 29.24], [-8.99, 5.09, 29.24], [-8.33, 3.17, 27.17], [-7.09, 5.75, 27.01], [-7.73, 1.27, 25.07], [-2.67, 5.07, 24.93], [-1.37, 2.77, 22.78], [-8.86, 3.29, 22.86], [-7.71, 1.26, 37.69], [-5.16, -0.01, 37.69], [-3.25, 7.01, 35.62], [-7.07, -0.65, 35.51], [-5.16, -0.01, 33.49], [-7.72, 1.26, 33.49], [-7.07, -0.65, 31.49], [-5.8, 1.9, 31.37], [-5.16, -0.01, 29.24], [-7.71, 1.26, 29.24], [-7.08, -0.65, 27.16], [-5.77, 1.89, 26.99], [-8.97, 5.09, 24.91], [-1.32, 1.24, 25.11], [-3.58, 7.18, 22.92], [-6.38, -0.88, 22.81], [-5.16, 6.37, 37.69], [-2.61, 5.09, 37.69], [-5.8, 1.9, 35.62], [-4.52, 4.46, 35.51], [-2.61, 5.09, 33.49], [-5.16, 6.37, 33.49], [-4.52, 4.46, 31.49], [-3.24, 7.01, 31.37], [-2.6, 5.09, 29.24], [-5.16, 6.37, 29.24], [-4.53, 4.46, 27.17], [-3.21, 6.99, 27.0], [-3.86, 2.52, 24.88], [-6.43, 3.84, 25.11], [-6.26, 2.18, 22.87], [-4.04, 4.1, 22.76], [-3.88, 2.54, 37.69], [-1.33, 1.26, 37.69], [-7.08, 5.73, 35.62], [-3.25, 0.63, 35.51], [-1.33, 1.27, 33.49], [-3.89, 2.54, 33.49], [-3.24, 0.63, 31.49], [-1.97, 3.18, 31.37], [-1.33, 1.26, 29.24], [-3.88, 2.54, 29.24], [-3.22, 0.62, 27.17], [-1.98, 3.19, 27.0], [-5.16, 6.37, 25.08], [-5.07, -0.0, 24.91], [-6.53, 5.44, 22.8], [-3.59, 0.88, 22.77]], "relaxed_positions_A": [[-5.11, 3.83, 7.11], [-6.1, 3.83, 8.06], [-6.67, 1.28, 8.06], [-6.38, 2.55, 8.88], [-3.83, 2.55, 8.88], [-5.11, 0.02, 9.81], [-5.11, 2.53, 9.81], [-5.11, 3.83, 10.69], [-5.11, 1.28, 10.7], [-6.38, 3.83, 11.6], [-6.38, 1.28, 11.6], [-6.38, 2.55, 12.5], [-3.83, 2.55, 12.5], [-5.11, 0.0, 13.4], [-5.11, 2.55, 13.4], [-5.11, 3.83, 14.31], [-5.11, 1.28, 14.31], [-3.83, 1.28, 15.21], [-6.38, 1.28, 15.21], [-6.38, 2.55, 16.11], [-3.83, 2.55, 16.11], [-5.11, 0.0, 17.01], [-5.11, 2.55, 17.01], [-5.1, 3.83, 17.92], [-5.12, 1.27, 17.91], [-3.84, 1.27, 18.79], [-6.39, 1.27, 18.82], [-6.37, 2.53, 19.72], [-3.83, 2.55, 19.71], [-5.11, 0.03, 20.59], [-5.08, 2.41, 20.59], [-5.02, 1.2, 21.48], [-5.11, -1.27, 7.11], [-6.1, -1.28, 8.06], [-9.22, 3.83, 8.06], [-8.94, 5.11, 8.88], [-6.38, 5.11, 8.88], [-7.66, 2.57, 9.81], [-7.66, 5.09, 9.81], [-5.11, -1.28, 10.69], [-7.66, 3.83, 10.7], [-6.38, -1.28, 11.6], [-8.94, 3.83, 11.6], [-8.94, 5.11, 12.5], [-6.38, 5.11, 12.5], [-7.66, 2.55, 13.4], [-7.66, 5.11, 13.4], [-5.11, -1.28, 14.31], [-7.66, 3.83, 14.31], [-6.38, 3.83, 15.21], [-8.94, 3.83, 15.21], [-8.94, 5.11, 16.11], [-6.38, 5.11, 16.11], [-7.66, 2.55, 17.01], [-7.66, 5.11, 17.01], [-5.11, -1.29, 17.92], [-7.66, 3.83, 17.93], [-6.37, 3.82, 18.82], [-8.94, 3.83, 18.84], [-8.94, 5.1, 19.77], [-6.38, 5.09, 19.72], [-7.64, 2.6, 20.61], [-7.65, 5.02, 20.64], [-7.58, 3.77, 21.56], [-7.66, 1.28, 7.11], [-8.66, 1.28, 8.06], [-1.56, 1.28, 8.06], [-1.28, 2.55, 8.88], [-6.38, 0.0, 8.88], [-7.66, -2.53, 9.81], [-7.66, -0.02, 9.81], [-7.66, 1.28, 10.69], [-7.66, -1.28, 10.7], [-1.28, 3.83, 11.6], [-1.28, 1.28, 11.6], [-1.28, 2.55, 12.5], [-6.38, 0.0, 12.5], [-7.66, -2.55, 13.4], [-7.66, 0.0, 13.4], [-7.66, 1.28, 14.31], [-7.66, -1.28, 14.31], [-6.38, -1.28, 15.21], [-1.28, 1.28, 15.21], [-1.28, 2.55, 16.11], [-6.38, 0.0, 16.11], [-2.55, 7.66, 17.01], [-7.66, 0.0, 17.01], [-7.66, 1.28, 17.91], [-7.66, -1.28, 17.92], [-6.39, -1.29, 18.83], [-1.28, 1.29, 18.8], [-1.29, 2.57, 19.7], [-6.4, -0.02, 19.73], [-7.69, -2.48, 20.63], [-7.69, -0.05, 20.6], [-7.74, -1.26, 21.56], [-2.56, 6.39, 7.11], [-3.55, 6.38, 8.06], [-4.12, 3.83, 8.06], [-3.83, 5.11, 8.88], [-8.94, 2.55, 8.88], [-2.55, 2.57, 9.81], [-2.55, 5.09, 9.81], [-2.55, 6.38, 10.69], [-2.55, 3.83, 10.7], [-3.83, 6.38, 11.6], [-3.83, 3.83, 11.6], [-3.83, 5.11, 12.5], [-8.94, 2.55, 12.5], [-2.55, 2.55, 13.4], [-2.55, 5.11, 13.4], [-2.55, 6.38, 14.31], [-2.55, 3.83, 14.31], [-1.28, 3.83, 15.21], [-3.83, 3.83, 15.21], [-3.83, 5.11, 16.11], [-8.94, 2.55, 16.11], [-2.55, 2.55, 17.01], [-2.55, 5.11, 17.01], [-2.55, 6.39, 17.92], [-2.55, 3.83, 17.91], [-8.94, 1.28, 18.81], [-3.83, 3.84, 18.81], [-3.83, 5.13, 19.72], [-8.93, 2.55, 19.74], [-2.57, 2.65, 20.58], [-2.56, 5.07, 20.61], [-2.63, 3.87, 21.47], [-2.56, 1.28, 7.11], [-3.55, 1.28, 8.06], [-4.12, -1.28, 8.06], [-3.83, -0.0, 8.88], [-1.28, 0.0, 8.88], [-5.11, 5.13, 9.81], [-2.55, -0.02, 9.81], [-2.55, 1.28, 10.69], [-5.11, 6.38, 10.7], [-3.83, 1.28, 11.6], [-3.83, -1.28, 11.6], [-3.83, 0.0, 12.5], [-1.28, 0.0, 12.5], [-5.11, 5.11, 13.4], [-2.55, 0.0, 13.4], [-2.55, 1.28, 14.31], [-5.11, 6.38, 14.31], [-3.83, 6.38, 15.21], [-3.83, -1.28, 15.21], [-3.83, 0.0, 16.11], [-1.28, 0.0, 16.11], [-5.11, 5.11, 17.01], [-2.55, 0.0, 17.01], [-2.56, 1.28, 17.91], [-5.11, 6.38, 17.91], [-3.83, 6.4, 18.81], [-6.39, 6.37, 18.8], [-3.85, -0.01, 19.69], [-1.29, 0.03, 19.7], [-5.09, 5.25, 20.59], [-2.58, -0.07, 20.52], [-5.12, 6.47, 21.45], [-9.0, 5.1, 37.75], [-6.44, 3.82, 37.75], [-1.98, 3.19, 35.67], [-8.36, 3.19, 35.57], [-6.44, 3.83, 33.55], [-9.0, 5.1, 33.55], [-8.36, 3.19, 31.55], [-7.08, 5.74, 31.42], [-6.44, 3.82, 29.3], [-8.99, 5.1, 29.3], [-8.34, 3.18, 27.19], [-7.1, 5.76, 27.05], [-7.73, 1.28, 25.13], [-2.69, 5.06, 24.96], [-1.32, 2.8, 22.83], [-8.87, 3.37, 22.9], [-7.72, 1.27, 37.75], [-5.17, -0.0, 37.75], [-3.25, 7.02, 35.67], [-7.08, -0.64, 35.57], [-5.17, -0.0, 33.55], [-7.72, 1.27, 33.55], [-7.08, -0.64, 31.55], [-5.8, 1.91, 31.42], [-5.17, -0.01, 29.3], [-7.72, 1.27, 29.3], [-7.09, -0.63, 27.2], [-5.79, 1.89, 27.05], [-8.98, 5.12, 24.93], [-1.32, 1.25, 25.14], [-3.63, 7.15, 22.93], [-6.37, -0.88, 22.8], [-5.17, 6.38, 37.75], [-2.61, 5.1, 37.75], [-5.81, 1.91, 35.67], [-4.53, 4.46, 35.57], [-2.61, 5.1, 33.55], [-5.17, 6.38, 33.55], [-4.53, 4.46, 31.55], [-3.25, 7.02, 31.42], [-2.61, 5.1, 29.3], [-5.16, 6.38, 29.3], [-4.55, 4.46, 27.2], [-3.23, 6.99, 27.04], [-3.88, 2.54, 24.92], [-6.46, 3.83, 25.15], [-6.34, 2.19, 22.89], [-4.05, 4.11, 22.74], [-3.89, 2.55, 37.75], [-1.34, 1.27, 37.75], [-7.08, 5.74, 35.67], [-3.25, 0.63, 35.57], [-1.34, 1.27, 33.55], [-3.89, 2.55, 33.55], [-3.25, 0.63, 31.55], [-1.97, 3.19, 31.42], [-1.34, 1.27, 29.3], [-3.89, 2.55, 29.3], [-3.23, 0.63, 27.18], [-1.99, 3.2, 27.05], [-5.17, 6.38, 25.14], [-5.09, 0.01, 24.95], [-6.53, 5.51, 22.87], [-3.64, 0.91, 22.8]], "largest_force_eV_per_A": 0.231}, "notes_on_the_results": {"warnings": ["Alone, the slab of BN has states deep in its gap, as a face that isn't fully reconstructed does. Its bare levels, the dipole and the work may therefore be far from a real surface's, and so may the line-up where the crystals hardly bond."]}, "run_times": ["structure search with the learned potential PET-MAD and D3 (224 atoms): 1,111 s on 16 vCPUs (AMD EPYC).", "r²SCAN+rVV10 potentials and edges of a bulk crystal in our DFT code (2 atoms): 5 s on 16 vCPUs (AMD EPYC).", "HSE06 band edges of a bulk crystal in our DFT code (2 atoms): 6 s on 16 vCPUs (AMD EPYC).", "r²SCAN+rVV10 relaxation of a slab in our DFT code, 9 runs (64 to 224 atoms): 55 to 958 s each on 16 vCPUs (AMD EPYC).", "r²SCAN+rVV10 single point of a slab in our DFT code, 7 runs (64 to 224 atoms): 33 to 215 s each on 16 vCPUs (AMD EPYC)."]}